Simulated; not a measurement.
{"property": "nucleation of a metal on a surface: a small cluster, flat against heaped", "metal": "Nb", "atoms": 3, "substrate": "bare β-Si₃N₄(0001)", "series": ["Nb clusters on bare β-Si₃N₄(0001), by the number of atoms", "Clusters of 3 atoms on bare β-Si₃N₄(0001), by the metal", "Clusters of 3 Nb atoms, by the substrate"], "slab": "The slab was cut from the bulk crystal, with five atomic planes. Its lowest layers are held at the bulk's places, and their cut bonds are capped with H. Its top was annealed with the learned potential PET-MAD-S 1.6, and r²SCAN+rVV10 then chose among several forms. Its cell has 123 atoms. This is the cleaved face, whose threefold Si and twofold N atoms have states in the gap. The crystal's own narrow channels run straight through the slab, to its held back. So a structure in which the slab's atoms have moved far can count some of that gain as binding.", "method": "Plane-wave PAW DFT, with a dipole correction, a 2×2 k-mesh and 0.03 eV of Gaussian smearing, from which the energies are extrapolated to none. r²SCAN+rVV10 (cutoff 510 eV) chose the structures. PBEsol (510 eV) and rev-vdW-DF2 (510 eV) relaxed those again wherever they give a value, with no wider search. All are on r²SCAN+rVV10's lattice. In the DFT code each final energy had a search for lower electronic states with collinear spins, which doesn't try every magnetic order. There is no spin–orbit, zero-point or thermal term, and no vibrations were calculated. The free atom is in each method's lowest state, which needn't be the real atom's.", "search": "The learned potentials PET-MAD-S v1.6.0 and PET-OMat-S v1.0.0 (with D3) and a third one relaxed 390 random, grown and altered starts, and any that split or came within 4.3 Å of its periodic image was dropped. r²SCAN+rVV10 at 450 eV on a 1×1 k-mesh shifted off Γ began to relax 19 of their low structures, and went on with 6, of which 3 had the full settings. A potential also chose some of the relaxations' steps, but every structure here ends on DFT's own forces (at most 0.06 eV/Å, or 0.08 in the other relaxed methods).", "definitions": "A cluster is heaped if an atom sits on top of others, or stands over 1.2 Å above one and clearly further from the slab, so an upright one counts. Any other is called flat, and can be tilted, puckered or even three-dimensional. Either may be a saddle. One under which a bond of the slab has parted counts apart, as reacted. Reactions, alloying and defects weren't searched for. But for their difference, the energies are of the lower of flat and heaped, and a positive binding is a gain.", "known_errors": "This method missed our own marks against measurements. In r²SCAN+rVV10, dimers' binding on metals had a median error of 47% (0.09 eV; always guessing the measured median gives 34%), too strong in 6 of 14, with the right sign in 10 of 11 changes over 0.1 eV. Lone atoms' binding, nearly all on metals, had a median error of 26% (0.53 eV; always guessing the measured median gives 15%), too strong in 21 of 26, with the right sign in 48 of 62 changes over 0.1 eV. Whether the flat cluster of six is the lower gave the observed wetting in 50 of 59 pairs, and wrongly said 'wets' in 9 and 'does not wet' in 0, while guessing that metals alone are wetted gets 50. No nitride, silica or passivated face was among these. A search of twice the effort from another seed, on 25 random pairs of this sort, ended over 0.1 eV lower for 8 of 129 structures and as much higher for 1 (by at most 1.2 eV, or 11% of that one's binding against free atoms). It found 6 forms that the first hadn't, and missed 3. With a denser mesh (and a metal one layer thicker) or a wider sheet, the binding per atom of 12 clusters of four against free atoms moved by at most 0.09 eV (2%). Heaped less flat moved by at most 0.11 eV (10% of its mean size), but for one case whose new search missed the lowest heap, by 2.0 eV.", "doubts": ["Some of these results are doubtful; see the notes after them."], "energies_eV": {"binding per atom, against lone adatoms": {"r²SCAN+rVV10": -0.45, "PBEsol": -0.4, "rev-vdW-DF2": -0.37}, "binding of the last atom, against a lone adatom": {"r²SCAN+rVV10": -0.65}, "energy per atom over the bulk metal": {"r²SCAN+rVV10": 0.25, "PBEsol": 0.38, "rev-vdW-DF2": 0.29}, "binding per atom, against free atoms": {"r²SCAN+rVV10": 6.51, "PBEsol": 7.32, "rev-vdW-DF2": 7.05}}, "agreement_on_the_sign": {"binding per atom, against lone adatoms": "all 3 methods agree"}, "reacted_over_the_lowest_intact_in_r²SCAN+rVV10_eV": 0.06, "structures_in_r²SCAN+rVV10": {"surface_cell_ang": [[13.16, 0.0], [-6.58, 11.4]], "flat": {"shape": "planar", "raised_atoms": 0, "distances_between_neighbours_ang": [2.43, 3.14], "each_atom's_nearest_in_the_slab_ang": ["N 2.02, N 2.25", "N 1.95", "N 2.03, N 2.04"], "heights_over_the_clean_slab's_highest_atom_but_H_ang": [0.57, 1.3, 0.57], "largest_move_of_a_slab_atom_but_H_ang": 0.56, "bader_charge_e": 3.27, "atoms'_Hirshfeld_moments_muB": [0.1, 0.3, 1.2], "moment_of_the_cell_muB": 3.0, "highest_filled_and_lowest_empty_level_on_the_mesh_from_the_vacuum_eV": [-4.46, -3.71], "binding_within_the_cluster_lifted_off_and_frozen_eV": 3.87, "binding_of_that_frozen_cluster_to_the_slab_eV": 15.67, "distance_to_its_periodic_image_ang": 7.9, "atoms_from_its_middle_ang": ["Nb 2.51 0.38 -0.25", "Nb 0.27 -0.24 0.49", "Nb -2.78 -0.13 -0.24"], "nearest_slab_atoms_ang": ["N -0.13 -1.19 -1.17", "N 2.28 2.20 -1.09", "N -2.50 1.67 -1.13", "N -4.17 -1.31 -1.17", "N 2.06 -0.14 -2.39", "N 3.85 -1.46 -1.00", "Si -5.12 0.16 -1.02", "Si 2.77 1.51 -2.60", "Si -0.75 1.80 -1.01", "Si -1.35 -2.45 -0.94", "Si 3.03 -1.61 -2.49", "Si 5.30 1.33 -1.04", "Si 0.33 -0.36 -2.59", "N 4.44 1.21 -2.58", "N -4.73 0.93 -2.57", "Si -3.55 2.18 -2.47", "Si -3.87 -2.37 -2.49", "N -2.14 -2.58 -2.52"]}, "heaped": {"shape": "planar", "raised_atoms": 1, "distances_between_neighbours_ang": [2.27, 2.42, 3.52], "each_atom's_nearest_in_the_slab_ang": ["N 2.00", "N 2.11, N 2.27, N 2.28", "N 3.05, Si 3.30"], "heights_over_the_clean_slab's_highest_atom_but_H_ang": [1.37, 0.55, 2.21], "largest_move_of_a_slab_atom_but_H_ang": 0.5, "bader_charge_e": 2.23, "atoms'_Hirshfeld_moments_muB": [0.0, 0.0, 0.4], "moment_of_the_cell_muB": 1.0, "highest_filled_and_lowest_empty_level_on_the_mesh_from_the_vacuum_eV": [-4.56, -3.58], "binding_within_the_cluster_lifted_off_and_frozen_eV": 5.84, "binding_of_that_frozen_cluster_to_the_slab_eV": 10.05, "distance_to_its_periodic_image_ang": 9.9, "atoms_from_its_middle_ang": ["Nb 1.39 -1.15 0.00", "Nb -0.85 1.44 -0.83", "Nb -0.54 -0.29 0.83"], "nearest_slab_atoms_ang": ["N 1.96 -0.24 -1.69", "N -2.22 0.08 -1.69", "N -0.08 1.06 -2.93", "N 0.19 3.34 -1.56", "Si -1.84 0.87 -3.19", "Si -0.28 -2.56 -1.55", "Si -2.98 3.06 -1.48", "Si 3.65 -0.60 -1.56", "N -2.43 2.45 -3.12", "Si 0.72 2.65 -3.05", "Si 0.99 -0.35 -3.08"]}, "reacted": {"shape": "planar", "distances_between_neighbours_ang": [2.38, 2.67, 2.95], "each_atom's_nearest_in_the_slab_ang": ["N 2.13", "N 2.30, N 2.33, N 2.35, N 2.44, N 2.48, N 2.49", "N 2.05"], "heights_over_the_clean_slab's_highest_atom_but_H_ang": [1.3, -0.87, 1.36], "slab_bonds_parted": {"Si–Si": 1}, "largest_move_of_a_slab_atom_but_H_ang": 0.59, "bader_charge_e": 2.95, "atoms'_Hirshfeld_moments_muB": [0.5, 0.0, 2.0], "moment_of_the_cell_muB": 3.0, "highest_filled_and_lowest_empty_level_on_the_mesh_from_the_vacuum_eV": [-4.28, -3.6], "distance_to_its_periodic_image_ang": 10.6, "atoms_from_its_middle_ang": ["Nb -1.06 -0.52 0.70", "Nb -0.43 0.22 -1.47", "Nb 1.49 0.30 0.77"], "nearest_slab_atoms_ang": ["N 1.63 -0.79 -0.97", "N -2.28 -1.10 -0.94", "N -0.60 2.45 -0.96", "N -2.53 1.18 -2.25", "N 1.50 1.53 -2.30", "N -0.24 -2.12 -2.28", "Si 1.05 2.36 -0.67", "Si -3.05 0.44 -0.61", "Si 0.57 -2.18 -0.61", "Si -1.60 2.70 -2.26", "Si 2.32 -0.02 -2.33", "Si -1.99 -2.08 -2.29", "N -0.66 2.59 -3.77", "N -2.40 -1.19 -3.76", "N 1.75 -0.82 -3.77"]}}, "lone_adatom": {"binding_against_the_free_atom_eV": {"r²SCAN+rVV10": 6.96, "PBEsol": 7.72, "rev-vdW-DF2": 7.42}, "in_r²SCAN+rVV10": {"each_atom's_nearest_in_the_slab_ang": ["N 2.06, N 2.08, N 2.23"], "heights_over_the_clean_slab's_highest_atom_but_H_ang": [0.44], "largest_move_of_a_slab_atom_but_H_ang": 0.49, "bader_charge_e": 1.7, "atoms'_Hirshfeld_moments_muB": [1.0], "moment_of_the_cell_muB": 1.0, "highest_filled_and_lowest_empty_level_on_the_mesh_from_the_vacuum_eV": [-5.45, -4.26]}}, "free_atom's_unpaired_electrons": {"r²SCAN+rVV10": 5.0, "PBEsol": 5.0, "rev-vdW-DF2": 5.0, "HSE06+D3(BJ)": 5.0}, "bulk_metal_cohesive_energy_eV": {"r²SCAN+rVV10": 6.76, "PBEsol": 7.7, "rev-vdW-DF2": 7.34}, "clean_slab_in_r²SCAN+rVV10": {"band_edges_from_the_vacuum_on_a_3x3_mesh_through_Gamma_eV": [-6.19, -3.34]}, "other_runs": "Those of the lone adatom, the clean slab and the other references are in this pair's record of two atoms, and each smaller cluster's in its own.", "notes_on_the_results": {"doubts": ["An atom of the heaped cluster of 2 lies 1.3 Å below the slab's highest atom but H, and so in the surface or a hollow of it.", "The lowest cluster of 2 lies at another depth than this size's, by over 1.5 Å. So a binding that counts from such a one includes a change of place, and can be large and of either sign.", "With 3 Nb, a heaped structure that was about 1.9 eV lower on the rough settings didn't keep that form as it was relaxed further. So the heaped one that is left lies high, and the energies that would rest on it are left out.", "With 1 Nb a reacted structure lies lower in r²SCAN+rVV10, so the intact ones that the energies use are only metastable.", "The program questioned the state or energy of the free atom in PBEsol (fractionally_occupied_shell) and the free atom in rev-vdW-DF2 (fractionally_occupied_shell)."]}, "run_times": ["relaxations with a learned potential, and not DFT, 4 runs (126 atoms): 1 to 17 s each on one shared H100.", "search for a cluster's structures on the learned potential PET-MAD-S v1.6.0 (126 atoms): 1,197 s on 8 vCPUs (AMD EPYC).", "search for a cluster's structures on the learned potential PET-OMat-S v1.0.0 (126 atoms): 500 s on 8 vCPUs (Intel Xeon).", "r²SCAN+rVV10 points of a first look at a cluster, in the DFT code, 6 runs (126 atoms): 14 to 17 s each on one H100.", "r²SCAN+rVV10 points of a first look at a cluster (first steps chosen on PET-MAD-S v1.6.0, corrected to them), in the DFT code, 6 runs (126 atoms): 27 to 52 s each on one H100.", "r²SCAN+rVV10 points of a first look at a cluster (first steps chosen on PET-OMat-S v1.0.0, corrected to them), in the DFT code, 7 runs (126 atoms): 23 to 30 s each on one H100.", "r²SCAN+rVV10 points that relax a cluster, in the DFT code (126 atoms): 10 s on one H100.", "r²SCAN+rVV10 points that relax a cluster (first steps chosen on PET-MAD-S v1.6.0, corrected to them), in the DFT code, 2 runs (126 atoms): 30 to 33 s each on one H100.", "r²SCAN+rVV10 points that relax a cluster (first steps chosen on PET-OMat-S v1.0.0, corrected to them), in the DFT code, 3 runs (126 atoms): 30 to 36 s each on one H100.", "r²SCAN+rVV10 points that relax a cluster, with the search for lower states, in the DFT code (126 atoms): 28 s on one H100.", "r²SCAN+rVV10 points that relax a cluster, with the search for lower states (first steps chosen on PET-OMat-S v1.0.0, corrected to them), in the DFT code (126 atoms): 49 s on one H100.", "r²SCAN+rVV10 points that relax a cluster, with the search for lower states (first steps chosen on PET-MAD-S v1.6.0, corrected to them), in the DFT code (126 atoms): 43 s on one H100.", "PBEsol points that relax a cluster, with the search for lower states, in the DFT code (126 atoms): 24 s on one H100.", "rev-vdW-DF2 points that relax a cluster, with the search for lower states, in the DFT code (126 atoms): 28 s on one H100.", "r²SCAN+rVV10 single points of a cluster lifted off its slab, with the search for lower states, in the DFT code, 2 runs (3 atoms): 25 to 31 s each on one H100.", "PBEsol points that relax a cluster, with the search for lower states (first steps chosen on PET-OMat-S v1.0.0, corrected to them), in the DFT code (126 atoms): 43 s on one H100.", "rev-vdW-DF2 points that relax a cluster, with the search for lower states (first steps chosen on PET-OMat-S v1.0.0, corrected to them), in the DFT code (126 atoms): 44 s on one H100."]}